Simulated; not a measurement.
{"material": "Pm-3m CuAu₃(100) on Pnma LaYO₃(100)", "family": "metals on semiconductors and insulators", "design": {"substrate": "LaYO3", "film": "CuAu3", "fit": 1}, "method": "One abrupt interface between two stoichiometric slabs in vacuum, at 0 K, with the film strained to the substrate. Indices are on the axes of each space group's standard setting. Each crystal was relaxed beforehand in r²SCAN+rVV10 in VASP. The learned potential PET-MAD ranked its faces and endings, and with D3 chose the arrangement, and but for magnetic metals and some other magnets set the film's thinning and inner displacements and each slab's far face, which DFT holds as they are. r²SCAN+rVV10 in our DFT code (PAW, 480 eV, dipole correction) relaxed up to 6 Å on each side of the interface, and the same atoms of each slab alone, for up to three pairs of endings. The values are those of the pair with the highest work of separation less the cost of its two cuts, which is the potential's less what the bare slabs gain in DFT. Band edges are those of the unstrained bulk crystals in HSE06, plus any spin–orbit shift from r²SCAN in VASP, lined up by the atoms' potentials in each slab's middle, and followed to the interface along any field there.", "check_against_measurements": {"summary": "The barriers were compared with published measurements on 249 pairs, whatever face was measured and with a pair's two barriers related by its measured gap, and were 0.45 eV off for electrons and 0.53 for holes (root mean square), with the largest misses on wide gaps. Their differences between two substrates under one metal beat predicting none, though for electrons only narrowly without the gaps of over 5 eV, but those between two metals on one substrate didn't: they were 0.44 eV off against 0.38, though 70% of those measured at 0.2 eV or more had the right sign. The works were compared with those of 62 pairs, mostly from liquid drops on ceramics or glass and then raised by 28% (the median by which the solid metals' calculated surface energies exceed their liquids' measured surface tensions), and were 0.76 J/m² too high on average, most of all on nitrides, SiC and diamond, and their differences were worse than predicting none (1.04 against 0.54 J/m²). The dipole is unchecked. Where two metals' barriers were calculated to differ by 0.65 eV or more, the measured difference was typically a third of that, so a ranking of metals is the calculation's, and may not hold in real contacts. The 25 electron barriers that were calculated at 0.6 eV or less, with 1.5 eV or more for holes, were 0.5 eV too low on average. About a fifth of the library was added after this comparison: most of its magnets, ordered alloys and semimetals, every crystal of over 24 atoms, and those with Pr, Nd or a noble gas. Eleven electron barriers with those metals, seven of them Cr's, were then 0.77 eV off, or 0.43 without Cr on BN, which was 2.2 eV too low. Three more were stopped unfinished.", "properties": {"electron barrier": {"bar": "missed, with an error in a change of substrate of 0.63 eV, against a bar of 0.40 and 1.31 for predicting no change", "least_change_taken_as_resolved": "0.65 eV"}, "hole barrier": {"bar": "missed, with an error in a change of substrate of 0.80 eV, against a bar of 0.40 and 1.71 for predicting no change", "least_change_taken_as_resolved": "0.8 eV"}}, "failed": {"a barrier's change between two metals on one substrate": "an error of 0.44 eV, against a bar of 0.40 and 0.38 for predicting no change", "work of separation": "an error in a change of 1.04 J/m², against a bar of 0.45 and 0.54 for predicting no change"}}, "known_limit": "Against measurements of liquid metals on crystals with a gap, this method's works of separation did worse than predicting no change. They are those of ideal, clean faces, and can be many times the measured ones, above all on diamond, SiC and nitrides.", "warnings": ["Nothing tests how far the two crystals would react in time, or whether this interface could be grown. Other faces, endings or oxygen contents can give very different values."], "substrate": {"formula": "LaYO3", "space_group": "Pnma", "lattice_lengths_A": [6.075, 8.487, 5.868], "face": "(100)", "cells_in_the_ending": 1, "outer_planes_before_relaxing": "O₂, LaO at 0.8 Å, Y₂ at 1.2 Å, LaO at 1.5 Å", "on_the_relaxed_bare_face": "each element's outermost atom lies at a depth of 0.0 Å for O, 0.6 Å for La and 0.8 Å for Y", "hse06_gap_eV": 6.36, "r2scan_rvv10_gap_without_spin_orbit_coupling_eV": 4.99, "spin_orbit_coupling_included": true, "bare_ionisation_energy_eV": 6.52, "bare_electron_affinity_eV": 0.17}, "film": {"formula": "CuAu3", "space_group": "Pm-3m", "lattice_lengths_A": [3.999, 3.999, 3.999], "face": "(100)", "cells_in_the_ending": 1, "outer_planes_before_relaxing": "CuAu, Au₂ at 2.0 Å", "on_the_relaxed_bare_face": "each element's outermost atom lies at a depth of 0.0 Å for Au and 0.2 Å for Cu", "note": "The lattice lengths are the unstrained crystal's, and the bare levels the strained film's.", "bare_work_function_eV": 4.88}, "fit": "6 cells of CuAu₃(100) on 2 of LaYO₃(100), with [011] along [001], in 99.6 Å² and 192 atoms; the film is strained by +3.8% and +0.1% in the plane and −2.8% along its normal", "values": {"electron_barrier_eV": 3.03, "hole_barrier_eV": 3.33, "work_of_separation_J_per_m2": 1.32, "shortest_distance_across_A": 1.99, "interface_dipole_eV": 1.68}, "standard_errors": {}, "definitions": {"electron_barrier_eV": "The substrate's conduction edge less the Fermi level.", "hole_barrier_eV": "The Fermi level less the substrate's valence edge.", "work_of_separation_J_per_m2": "The energy to part the interface into two relaxed slabs, with the film still strained.", "shortest_distance_across_A": "The shortest distance between an atom of the substrate and one of the film.", "interface_dipole_eV": "How far joining raises the film's levels against the substrate's, from where a common vacuum level puts them."}, "search": ["the learned potential PET-MAD, with D3's dispersion, relaxed 32 placings of 2 pairs of endings, and has a work of separation of 1.43 J/m² for this one", "LaYO₃ ends, before relaxing and in one cell of its face, in O₂, LaO at 0.8 Å, Y₂ at 1.2 Å, LaO at 1.5 Å", "CuAu₃ ends, before relaxing and in one cell of its face, in CuAu, Au₂ at 2.0 Å"], "other_endings": ["in the same DFT with CuAu₃ ending in Au₂, CuAu at 2.0 Å, which ranks 0.23 J/m² behind: electron barrier 3.59 eV, hole barrier 2.76 eV, dipole +1.26 eV and work of separation 1.10 J/m², with a bare work function of 5.02 eV for CuAu₃ and Au–O nearest across (its joined cell's furthest atom, of O, moved 0.66 Å)"], "bonding": "shortest distance across 1.99 Å (Cu–O, the film's atom first); contacts within 1.17 times their covalent radii and 0.7 Å of both atoms' shortest: Cu–O 4.0 per nm² at 1.99–2.12 Å, Au–O 1.0 per nm² at 2.18 Å, Au–Y 3.0 per nm² at 2.95–3.28 Å, Au–La 3.0 per nm² at 3.10–3.46 Å, Cu–Y 2.0 per nm² at 3.25–3.32 Å, Cu–La 2.0 per nm² at 3.57–3.85 Å", "structure": {"cell_A": [[5.868, 0.0, 0.0], [0.0, 16.974, 0.0], [0.0, 0.0, 43.2]], "symbols": "O O O La Y Y La O O O O O O La Y Y La O O O O O O La Y Y La O O O O O O La Y Y La O O O O O O La Y Y La O O O O O O La Y Y La O O O O O O La Y Y La O O O O O O La Y Y La O O O O O O La Y Y La O O O O O O La Y Y La O O O O O O La Y Y La O O O O O O La Y Y La O O O Au Au Cu Au Au Au Cu Au Au Au Cu Au Au Au Cu Au Au Au Cu Au Au Au Cu Au Au Au Cu Au Au Au Cu Au Au Au Cu Au Au Au Cu Au Au Au Cu Au Au Au Cu Au Au Au Cu Au Au Au Cu Au Au Au Cu Au Au Au Cu Au Au Au Cu Au Au Au Cu Au", "substrate_atoms": 120, "positions_from_the_learned_potential_A": [[5.12, 4.11, 7.41], [5.12, 0.13, 7.41], [2.28, 2.12, 7.88], [5.82, 6.36, 8.06], [3.1, 0.1, 8.27], [3.1, 4.14, 8.27], [0.06, 2.12, 8.36], [3.57, 6.36, 8.48], [1.27, 4.88, 9.43], [1.27, 7.86, 9.43], [4.01, 3.69, 10.14], [4.01, 0.55, 10.14], [0.77, 2.12, 10.82], [2.8, 6.37, 10.91], [0.03, 0.01, 11.23], [0.03, 4.23, 11.23], [3.02, 2.12, 11.59], [5.15, 6.37, 11.53], [1.81, 4.83, 12.43], [1.81, 7.9, 12.43], [4.74, 3.66, 13.11], [4.74, 0.59, 13.11], [2.17, 2.12, 13.93], [0.09, 6.37, 13.99], [2.93, 0.0, 14.29], [2.93, 4.24, 14.29], [5.77, 2.12, 14.59], [3.7, 6.37, 14.65], [1.13, 4.83, 15.47], [1.13, 7.9, 15.47], [4.06, 3.66, 16.15], [4.06, 0.59, 16.15], [0.76, 2.12, 16.96], [2.84, 6.37, 17.02], [0.0, 0.0, 17.33], [0.0, 4.24, 17.33], [3.03, 2.12, 17.63], [5.1, 6.37, 17.69], [1.81, 4.83, 18.5], [1.81, 7.9, 18.5], [4.74, 3.66, 19.19], [4.74, 0.59, 19.19], [2.22, 2.11, 20.05], [0.08, 6.37, 20.09], [2.96, 16.97, 20.36], [2.94, 4.24, 20.34], [5.76, 2.15, 20.68], [3.67, 6.37, 20.68], [1.09, 4.78, 21.49], [1.12, 7.93, 21.56], [4.2, 3.61, 22.13], [4.15, 0.54, 22.19], [0.69, 2.1, 22.96], [2.92, 6.35, 23.05], [0.04, 16.97, 23.46], [0.07, 4.27, 23.4], [2.93, 2.12, 23.51], [5.18, 6.34, 23.47], [2.19, 4.41, 24.1], [2.0, 7.96, 24.45], [5.12, 12.59, 7.41], [5.12, 8.62, 7.41], [2.28, 10.61, 7.88], [5.82, 14.85, 8.06], [3.1, 8.58, 8.27], [3.1, 12.63, 8.27], [0.06, 10.61, 8.36], [3.57, 14.85, 8.48], [1.27, 13.36, 9.43], [1.27, 16.34, 9.43], [4.01, 12.18, 10.14], [4.01, 9.03, 10.14], [0.77, 10.61, 10.82], [2.8, 14.85, 10.91], [0.03, 8.5, 11.23], [0.03, 12.72, 11.23], [3.02, 10.61, 11.59], [5.15, 14.85, 11.53], [1.81, 13.32, 12.43], [1.81, 16.39, 12.43], [4.74, 12.14, 13.11], [4.74, 9.07, 13.11], [2.17, 10.61, 13.93], [0.09, 14.85, 13.99], [2.93, 8.49, 14.29], [2.93, 12.73, 14.29], [5.77, 10.61, 14.59], [3.7, 14.85, 14.65], [1.13, 13.32, 15.47], [1.13, 16.39, 15.47], [4.06, 12.14, 16.15], [4.06, 9.07, 16.15], [0.76, 10.61, 16.96], [2.84, 14.85, 17.02], [0.0, 8.49, 17.33], [0.0, 12.73, 17.33], [3.03, 10.61, 17.63], [5.1, 14.85, 17.69], [1.81, 13.32, 18.5], [1.81, 16.39, 18.5], [4.74, 12.14, 19.19], [4.74, 9.07, 19.19], [2.2, 10.62, 20.06], [0.11, 14.86, 20.07], [2.94, 8.49, 20.36], [2.95, 12.74, 20.36], [5.76, 10.6, 20.69], [3.72, 14.85, 20.78], [1.12, 13.35, 21.55], [1.17, 16.33, 21.63], [4.18, 12.13, 22.16], [4.11, 9.05, 22.24], [0.7, 10.59, 23.0], [2.87, 14.89, 23.11], [0.06, 8.42, 23.45], [0.06, 12.78, 23.42], [2.94, 10.68, 23.54], [5.1, 14.88, 23.88], [2.12, 12.9, 24.2], [2.07, 16.86, 24.39], [0.36, 2.49, 35.79], [0.36, 5.32, 35.79], [4.76, 3.91, 33.92], [1.83, 3.9, 33.87], [0.36, 2.49, 31.94], [0.36, 5.32, 31.94], [4.74, 3.9, 29.94], [1.84, 3.94, 30.01], [0.4, 2.44, 28.12], [0.37, 5.35, 28.03], [4.77, 3.85, 26.35], [1.62, 3.7, 26.09], [0.36, 8.15, 35.79], [0.36, 10.98, 35.79], [4.76, 9.56, 33.92], [1.83, 9.56, 33.87], [0.36, 8.15, 31.94], [0.36, 10.98, 31.94], [4.74, 9.57, 30.01], [1.84, 9.53, 30.03], [0.33, 8.14, 28.13], [0.37, 11.01, 28.17], [4.78, 9.55, 26.3], [1.69, 9.71, 26.19], [3.3, 5.32, 35.79], [3.3, 8.15, 35.79], [1.83, 6.73, 33.92], [4.76, 6.73, 33.87], [3.29, 5.32, 31.94], [3.29, 8.15, 31.94], [1.83, 6.72, 29.98], [4.73, 6.69, 30.01], [3.24, 5.33, 27.93], [3.28, 8.15, 28.05], [1.79, 6.93, 26.15], [4.79, 6.79, 26.06], [0.36, 13.8, 35.79], [0.36, 16.63, 35.79], [4.76, 15.22, 33.92], [1.83, 15.22, 33.87], [0.36, 13.81, 31.94], [0.36, 16.63, 31.94], [4.77, 15.22, 29.99], [1.84, 15.23, 29.98], [0.38, 13.79, 28.0], [0.31, 16.59, 28.01], [4.91, 14.94, 25.91], [1.89, 15.17, 26.14], [3.3, 10.97, 35.79], [3.3, 13.8, 35.79], [1.83, 12.39, 33.92], [4.76, 12.39, 33.87], [3.29, 10.98, 31.94], [3.29, 13.81, 31.94], [1.84, 12.44, 30.01], [4.76, 12.43, 30.0], [3.26, 10.99, 28.13], [3.38, 13.82, 28.01], [1.9, 12.45, 26.12], [4.77, 12.15, 26.06], [3.3, 16.63, 35.79], [3.3, 2.49, 35.79], [1.83, 1.08, 33.92], [4.76, 1.07, 33.87], [3.29, 16.63, 31.94], [3.29, 2.49, 31.94], [1.84, 1.03, 29.99], [4.76, 1.08, 30.0], [3.36, 16.63, 28.01], [3.25, 2.46, 28.07], [1.79, 0.93, 26.16], [4.8, 1.21, 26.02]], "relaxed_positions_A": [[5.12, 4.11, 7.41], [5.12, 0.13, 7.41], [2.28, 2.12, 7.88], [5.82, 6.36, 8.06], [3.1, 0.1, 8.27], [3.1, 4.14, 8.27], [0.06, 2.12, 8.36], [3.57, 6.36, 8.48], [1.27, 4.88, 9.43], [1.27, 7.86, 9.43], [4.01, 3.69, 10.14], [4.01, 0.55, 10.14], [0.77, 2.12, 10.82], [2.8, 6.37, 10.91], [0.03, 0.01, 11.23], [0.03, 4.23, 11.23], [3.02, 2.12, 11.59], [5.15, 6.37, 11.53], [1.81, 4.83, 12.43], [1.81, 7.9, 12.43], [4.74, 3.66, 13.11], [4.74, 0.59, 13.11], [2.17, 2.12, 13.93], [0.09, 6.37, 13.99], [2.93, 0.0, 14.29], [2.93, 4.24, 14.29], [5.77, 2.12, 14.59], [3.7, 6.37, 14.65], [1.13, 4.83, 15.47], [1.13, 7.9, 15.47], [4.06, 3.66, 16.15], [4.06, 0.59, 16.15], [0.76, 2.12, 16.96], [2.84, 6.37, 17.02], [0.0, 0.0, 17.33], [0.0, 4.24, 17.33], [3.03, 2.12, 17.63], [5.1, 6.37, 17.69], [1.81, 4.83, 18.5], [1.81, 7.9, 18.5], [4.74, 3.66, 19.19], [4.74, 0.59, 19.19], [2.22, 2.11, 20.06], [0.08, 6.37, 20.09], [2.95, 16.97, 20.37], [2.95, 4.24, 20.35], [5.76, 2.13, 20.68], [3.67, 6.37, 20.68], [1.11, 4.79, 21.51], [1.13, 7.94, 21.57], [4.2, 3.62, 22.14], [4.15, 0.53, 22.2], [0.69, 2.1, 22.97], [2.92, 6.35, 23.06], [0.05, 16.96, 23.47], [0.08, 4.27, 23.39], [2.93, 2.13, 23.5], [5.18, 6.34, 23.51], [2.18, 4.39, 24.12], [2.0, 7.99, 24.44], [5.12, 12.59, 7.41], [5.12, 8.62, 7.41], [2.28, 10.61, 7.88], [5.82, 14.85, 8.06], [3.1, 8.58, 8.27], [3.1, 12.63, 8.27], [0.06, 10.61, 8.36], [3.57, 14.85, 8.48], [1.27, 13.36, 9.43], [1.27, 16.34, 9.43], [4.01, 12.18, 10.14], [4.01, 9.03, 10.14], [0.77, 10.61, 10.82], [2.8, 14.85, 10.91], [0.03, 8.5, 11.23], [0.03, 12.72, 11.23], [3.02, 10.61, 11.59], [5.15, 14.85, 11.53], [1.81, 13.32, 12.43], [1.81, 16.39, 12.43], [4.74, 12.14, 13.11], [4.74, 9.07, 13.11], [2.17, 10.61, 13.93], [0.09, 14.85, 13.99], [2.93, 8.49, 14.29], [2.93, 12.73, 14.29], [5.77, 10.61, 14.59], [3.7, 14.85, 14.65], [1.13, 13.32, 15.47], [1.13, 16.39, 15.47], [4.06, 12.14, 16.15], [4.06, 9.07, 16.15], [0.76, 10.61, 16.96], [2.84, 14.85, 17.02], [0.0, 8.49, 17.33], [0.0, 12.73, 17.33], [3.03, 10.61, 17.63], [5.1, 14.85, 17.69], [1.81, 13.32, 18.5], [1.81, 16.39, 18.5], [4.74, 12.14, 19.19], [4.74, 9.07, 19.19], [2.21, 10.62, 20.07], [0.1, 14.86, 20.07], [2.94, 8.49, 20.36], [2.95, 12.74, 20.36], [5.76, 10.6, 20.69], [3.71, 14.85, 20.77], [1.11, 13.33, 21.54], [1.16, 16.35, 21.62], [4.18, 12.13, 22.16], [4.11, 9.04, 22.24], [0.69, 10.59, 23.01], [2.88, 14.89, 23.11], [0.07, 8.43, 23.45], [0.06, 12.78, 23.42], [2.93, 10.67, 23.52], [5.11, 14.88, 23.87], [2.11, 12.9, 24.19], [2.07, 16.82, 24.4], [0.36, 2.49, 35.78], [0.37, 5.32, 35.78], [4.76, 3.91, 33.91], [1.83, 3.91, 33.86], [0.36, 2.49, 31.93], [0.36, 5.32, 31.93], [4.74, 3.9, 29.94], [1.85, 3.96, 30.01], [0.39, 2.44, 28.15], [0.38, 5.36, 28.02], [4.78, 3.86, 26.4], [1.64, 3.7, 26.12], [0.36, 8.15, 35.78], [0.37, 10.98, 35.78], [4.76, 9.57, 33.91], [1.83, 9.56, 33.86], [0.36, 8.15, 31.93], [0.36, 10.98, 31.93], [4.74, 9.57, 30.01], [1.84, 9.52, 30.04], [0.34, 8.14, 28.13], [0.37, 11.01, 28.2], [4.78, 9.55, 26.36], [1.7, 9.74, 26.21], [3.3, 5.32, 35.78], [3.3, 8.15, 35.78], [1.83, 6.74, 33.91], [4.76, 6.73, 33.86], [3.29, 5.32, 31.93], [3.3, 8.15, 31.93], [1.83, 6.72, 29.98], [4.73, 6.69, 30.01], [3.24, 5.35, 27.93], [3.29, 8.15, 28.06], [1.82, 6.96, 26.16], [4.8, 6.81, 26.06], [0.36, 13.81, 35.78], [0.37, 16.64, 35.78], [4.76, 15.23, 33.91], [1.83, 15.22, 33.86], [0.36, 13.81, 31.93], [0.36, 16.64, 31.93], [4.77, 15.23, 29.99], [1.84, 15.23, 29.96], [0.38, 13.78, 28.0], [0.29, 16.59, 28.0], [4.92, 14.9, 25.92], [1.86, 15.18, 26.13], [3.3, 10.98, 35.78], [3.3, 13.81, 35.78], [1.83, 12.4, 33.91], [4.76, 12.39, 33.86], [3.29, 10.98, 31.93], [3.3, 13.81, 31.93], [1.85, 12.45, 30.01], [4.75, 12.44, 30.01], [3.25, 11.0, 28.13], [3.39, 13.84, 27.99], [1.93, 12.48, 26.12], [4.77, 12.13, 26.06], [3.3, 16.64, 35.78], [3.3, 2.49, 35.78], [1.83, 1.08, 33.91], [4.76, 1.08, 33.86], [3.29, 16.64, 31.93], [3.3, 2.49, 31.93], [1.84, 1.02, 29.99], [4.76, 1.07, 30.01], [3.35, 16.63, 28.01], [3.25, 2.47, 28.08], [1.8, 0.94, 26.2], [4.8, 1.23, 26.03]], "largest_force_eV_per_A": 0.061}, "run_times": ["structure search with the learned potential PET-MAD and D3 (192 atoms): 259 s on 16 vCPUs (Intel Xeon).", "r²SCAN+rVV10 potentials and edges of a bulk crystal in our DFT code (20 atoms): 8 s on 16 vCPUs (AMD EPYC).", "HSE06 band edges of a bulk crystal in our DFT code (20 atoms): 29 s on 60 vCPUs (AMD EPYC).", "r²SCAN+rVV10 relaxation of a slab in our DFT code, 5 runs (72 to 192 atoms): 158 to 4,452 s each on 16 vCPUs (Intel Xeon).", "r²SCAN+rVV10 single point of a slab in our DFT code, 2 runs (192 atoms): 462 to 473 s each on 60 vCPUs (Intel Xeon).", "r²SCAN+rVV10 single point of a slab in our DFT code, 3 runs (72 to 120 atoms): 73 to 205 s each on 16 vCPUs (Intel Xeon)."]}